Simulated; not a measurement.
{"formula": "YPdSi2", "space_group": "Pnma", "property": "orbital make-up of the electronic states", "method": {"name": "r²SCAN, with Löwdin's projections of the states", "program": "our DFT code", "known_error": "In our tests on 61 crystals, our DFT code and VASP agreed within 0.05 eV on a centre and 1 point on a share nine times in ten, but another choice of orbitals often changes a share by 10 to 60% of itself, and typically moves a centre by 0.1 eV, or by 0.3 for an early metal's d and 0.7 for a metal's p."}, "notes": ["Our DFT code projects the states on free atoms' orbitals, made orthogonal by Löwdin's method, and our own script averages over energy, so counts and shares are approximate.", "A shell's centre is the mean energy of the middle 80% of its filled states, over all its element's atoms, and its marks are the means around their 10% and 90% points. Its count includes its share of the bonds, so a formally empty shell has one too.", "Energies are from the Fermi level, and states are counted down to −12 eV, or −17 for Y 4d and Si 3p. A shell may have gaps between its marks, so its centre is a mean and needn't be a level. Weight in a distant band can pull a mark far out, and the centre too.", "Densities of states are of both spins, and are converged to about 5%, except beside narrow peaks and in dips. Those at the Fermi level are averaged over about 0.1 eV, so beside a steep edge they take in its tail.", "The rest of the states lies in shells that aren't named, such as most elements' outer s, or in no orbital, as between the atoms. Most metals' empty p shells aren't projected on, so their neighbours' counts and shares take in part of that weight.", "The d shell of Y is wide enough to take in part of the neighbours' states, so its weight in the filled states and at the Fermi level can be too high."], "structure": {"cell": {"a": 7.206, "b": 3.913, "c": 10.024}, "sites": [["Y", "4c", 0.1372, 0.25, 0.1302], ["Pd", "4c", 0.0013, 0.25, 0.6176], ["Si", "4c", 0.1647, 0.25, 0.823], ["Si", "4c", 0.2186, 0.25, 0.4311]], "relaxed_in": "r²SCAN", "starting_structure": "a guess, made by putting other elements into another crystal's structure, and relaxing or resizing it with learned potentials"}, "values": {"filled_shells": {"Y 4d": {"electrons_per_atom": 2.2, "centre_eV": -2.8, "lower_mark_eV": -8.0, "upper_mark_eV": -0.4}, "Pd 4d": {"electrons_per_atom": 9.3, "centre_eV": -4.14, "lower_mark_eV": -5.9, "upper_mark_eV": -2.1}, "Si 3p": {"electrons_per_atom": 2.9, "centre_eV": -3.91, "lower_mark_eV": -7.8, "upper_mark_eV": -1.1}}, "states_at_the_fermi_level_per_eV_per_atom": 0.3, "mean_states_per_eV_per_atom_in_ranges_from_the_fermi_level": {"−1.5 to 0 eV": 0.35, "−0.3 to 0 eV": 0.36, "0 to 0.3 eV": 0.24, "0 to 1.5 eV": 0.26}, "shares_at_the_fermi_level_percent": {"Y 4d": 37, "Si 3p": 35, "Pd 4d": 16, "the rest": 11}, "states_at_the_fermi_level_per_eV_per_atom_of_its_element": {"Y 4d": 0.45, "Pd 4d": 0.2, "Si 3p": 0.22}}, "ground_state": {"method": "r²SCAN", "program": "our DFT code", "energy_above_hull_meV_per_atom": 0, "magnetic_order": "none"}, "notes_on_the_results": {"notes": ["Within 1.5 eV of the Fermi level the density of states, per eV and atom and averaged over about 0.1 eV, is highest (0.47) at −0.80 eV. It stays above half of that from −1.08 to +0.18 eV. Within 1.5 eV of the Fermi level it is lowest (0.19) at +0.40 eV."]}, "run_times": {"this_property": ["Our DFT code, r²SCAN single point with density of states (16 atoms, 180 k-points, 1,071-point k-mesh for the density of states): 33 s on 16 vCPUs (AMD EPYC)."]}}